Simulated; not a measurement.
{"material": "R-3m BaSiF₆(11-20) on R-3m TlErS₂(0001)", "family": "junctions of semiconductors and insulators", "design": {"substrate": "TlErS2", "film": "BaSiF6", "fit": 1}, "method": "One abrupt interface between two stoichiometric slabs in vacuum, at 0 K, with the film strained to the substrate. Indices are on the axes of each space group's standard setting. Each crystal was relaxed beforehand in r²SCAN+rVV10 in VASP. The learned potential PET-MAD ranked its faces and endings, and with D3 chose the arrangement, and but for magnetic metals and some other magnets set the film's thinning and inner displacements and each slab's far face, which DFT holds as they are. r²SCAN+rVV10 in our DFT code (PAW, 480 eV, dipole correction) relaxed up to 6 Å on each side of the interface, and the same atoms of each slab alone, for up to three pairs of endings. The values are those of the pair with the highest work of separation less the cost of its two cuts, which is the potential's less what the bare slabs gain in DFT. Band edges are those of the unstrained bulk crystals in HSE06, plus any spin–orbit shift from r²SCAN in VASP, lined up by the atoms' potentials in each slab's middle, and followed to the interface along any field there.", "check_against_measurements": {"summary": "The valence offsets were compared with published measurements on 103 pairs, whatever face was measured, and the conduction offsets on 40, many of them derived from measured gaps. They were 0.91 and 0.93 eV off (root mean square). Half of the valence offsets were within 0.38 eV, but 19 missed by over 1 eV, and the worst by 3.9 eV. Sorted afterwards, those with a face that is said to be made neutral by a partly filled plane, or with a warning of a field, did no better than predicting no change, and those with a gap of over 6 eV were about 1.2 eV off. The work and the dipole are unchecked. About a fifth of the library was added after this comparison: most of its magnets, ordered alloys and semimetals, every crystal of over 24 atoms, and those with Pr, Nd or a noble gas.", "properties": {"valence offset": {"bar": "missed, with a mean error in a change of 0.92 eV, against a bar of 0.35 and 1.76 for predicting no change", "least_change_taken_as_resolved": "0.95 eV"}, "conduction offset": {"bar": "missed, with a mean error in a change of 0.70 eV, against a bar of 0.35 and 1.42 for predicting no change", "least_change_taken_as_resolved": "0.95 eV"}}}, "known_limit": "Where our DFT code holds a lanthanide's 4f shell in the core, it uses pslibrary's PAW files with an added f projector. That projector was set by agreement with VASP, so a repeat in VASP isn't wholly independent.", "warnings": ["The 4f electrons of Er are held in the core, as for a trivalent atom, by pslibrary's PAW files with an added f projector that was set by agreement with VASP.", "Nothing tests how far the two crystals would react in time, or whether this interface could be grown. Other faces, endings or oxygen contents can give very different values."], "caution": "Some of these results are doubtful; see the notes after them.", "substrate": {"formula": "TlErS2", "space_group": "R-3m", "lattice_lengths_A": [3.945, 3.945, 22.409], "face": "(0001)", "cells_in_the_ending": 2, "outer_planes_before_relaxing": "Tl, S₂ at 2.3 Å", "on_the_relaxed_bare_face": "each element's outermost atom lies at a depth of 0.0 Å for Tl, 1.8 Å for S and 3.3 Å for Er", "hse06_gap_eV": 1.81, "r2scan_rvv10_gap_without_spin_orbit_coupling_eV": 1.59, "spin_orbit_coupling_included": true, "bare_ionisation_energy_eV": 4.16, "bare_electron_affinity_eV": 2.35}, "film": {"formula": "BaSiF6", "space_group": "R-3m", "lattice_lengths_A": [7.131, 7.131, 6.939], "face": "(11-20)", "cells_in_the_ending": 1, "outer_planes_before_relaxing": "F₂, BaSiF₂ at 1.2 Å, F₂ at 2.4 Å", "on_the_relaxed_bare_face": "each element's outermost atom lies at a depth of 0.0 Å for F, 1.2 Å for Si and 1.3 Å for Ba", "note": "The lattice lengths are the unstrained crystal's, and the bare levels the strained film's.", "hse06_gap_eV": 10.32, "r2scan_rvv10_gap_without_spin_orbit_coupling_eV": 8.84, "spin_orbit_coupling_included": true, "bare_ionisation_energy_eV": 10.5, "bare_electron_affinity_eV": 0.19}, "fit": "3 cells of BaSiF₆(11-20) on 6 of TlErS₂(0001), with [0001] along [1-100], in 80.9 Å² and 216 atoms; the film is strained by −1.5% and −4.2% in the plane and +2.1% along its normal", "values": {"valence_offset_eV": -6.33, "conduction_offset_eV": 2.18, "work_of_separation_J_per_m2": 0.17, "shortest_distance_across_A": 3.04, "interface_dipole_eV": 0.01, "alignment": "straddling (type I), with the lower conduction edge in TlErS₂ and the higher valence edge in TlErS₂"}, "standard_errors": {}, "definitions": {"valence_offset_eV": "The film's valence edge less the substrate's.", "conduction_offset_eV": "The film's conduction edge less the substrate's.", "work_of_separation_J_per_m2": "The energy to part the interface into two relaxed slabs, with the film still strained.", "shortest_distance_across_A": "The shortest distance between an atom of the substrate and one of the film.", "interface_dipole_eV": "How far joining raises the film's levels against the substrate's, from where a common vacuum level puts them."}, "search": ["the learned potential PET-MAD, with D3's dispersion, relaxed 32 placings, and has a work of separation of 0.27 J/m² for this one", "TlErS₂(0001) is made neutral by a partly filled outer plane, and ends, before relaxing and in 2 cells of its face, in Tl, S₂ at 2.3 Å", "BaSiF₆ ends, before relaxing and in one cell of its face, in F₂, BaSiF₂ at 1.2 Å, F₂ at 2.4 Å", "the potential has no spin, and was given Y in place of Er"], "other_endings": [], "bonding": "shortest distance across 3.04 Å (F–Tl, the film's atom first); contacts within 1.17 times their covalent radii and 0.7 Å of both atoms' shortest: none", "structure": {"cell_A": [[-5.918, -3.417, 0.0], [5.918, -10.25, 0.0], [0.0, 0.0, 60.48]], "symbols": "Tl S S Er Er S S Tl Tl S S Er Er S S Tl Tl S S Er Er S S Tl Tl S S Er Er S S Tl Tl S S Er Er S S Tl Tl S S Er Er S S Tl Tl S S Er Er S S Tl Tl S S Er Er S S Tl Tl S S Er Er S S Tl F F Ba Si F F F F F F Ba Si F F F F F F Ba Si F F F F F F Ba Si F F F F F F Ba Si F F F F F F Ba Si F F F F F F Ba Si F F F F F F Ba Si F F F F F F Ba Si F F F F F F Ba Si F F F F F F Ba Si F F F F F F Ba Si F F F F F F Ba Si F F F F F F Ba Si F F F F F F Ba Si F F F F F F Ba Si F F F F F F Ba Si F F F F F F Ba Si F F F F", "substrate_atoms": 72, "positions_from_the_learned_potential_A": [[-0.09, -6.88, 7.76], [-1.95, -7.95, 9.69], [1.94, -7.99, 9.62], [1.99, -5.68, 11.13], [-0.02, -9.12, 11.21], [0.03, -6.81, 12.7], [3.91, -6.85, 12.68], [1.97, -7.97, 14.93], [-1.97, -7.97, 14.93], [-0.0, -9.11, 17.19], [1.97, -5.69, 17.19], [3.95, -6.83, 18.66], [-0.0, -6.83, 18.66], [1.97, -7.97, 20.14], [-1.97, -7.97, 20.14], [1.97, -5.69, 22.4], [-0.0, -9.11, 22.4], [-0.03, -6.85, 24.54], [-1.94, -10.24, 24.58], [-1.99, -7.98, 26.14], [1.98, -7.97, 26.08], [1.93, -5.7, 27.56], [0.02, -9.06, 27.63], [0.07, -6.77, 29.52], [-2.07, -3.47, 7.76], [-3.92, -4.54, 9.69], [-0.04, -4.57, 9.62], [0.01, -2.27, 11.13], [-1.99, -5.7, 11.21], [-1.94, -3.39, 12.7], [1.94, -3.43, 12.68], [-0.0, -4.56, 14.93], [-3.95, -4.56, 14.93], [-1.97, -5.69, 17.19], [-0.0, -2.28, 17.19], [1.97, -3.42, 18.66], [-1.97, -3.42, 18.66], [-0.0, -4.56, 20.14], [-3.95, -4.56, 20.14], [-0.0, -2.28, 22.4], [-1.97, -5.69, 22.4], [-2.0, -3.42, 24.53], [-3.91, -6.81, 24.55], [-3.96, -4.56, 26.13], [0.01, -4.54, 26.05], [-0.01, -2.28, 27.53], [-1.93, -5.67, 27.61], [-1.88, -3.35, 29.57], [1.88, -10.3, 7.76], [0.02, -11.37, 9.69], [3.91, -11.41, 9.62], [3.96, -9.1, 11.13], [1.96, -12.53, 11.21], [2.0, -10.23, 12.7], [5.89, -10.26, 12.68], [3.95, -11.39, 14.93], [-0.0, -11.39, 14.93], [1.97, -12.53, 17.19], [3.95, -9.11, 17.19], [5.92, -10.25, 18.66], [1.97, -10.25, 18.66], [3.95, -11.39, 20.14], [-0.0, -11.39, 20.14], [3.95, -9.11, 22.4], [1.97, -12.53, 22.4], [1.94, -10.26, 24.56], [0.03, -13.63, 24.57], [-0.02, -11.4, 26.17], [3.96, -11.38, 26.07], [3.91, -9.13, 27.58], [-3.9, -2.26, 27.62], [2.05, -10.2, 29.59], [-0.39, -3.23, 52.67], [0.78, -10.21, 52.72], [-2.78, -3.84, 51.4], [0.18, -11.24, 51.56], [1.72, -11.96, 51.49], [-1.37, -1.41, 51.59], [0.69, -10.15, 50.35], [-0.38, -3.14, 50.29], [-3.29, -2.67, 48.99], [3.67, -10.77, 49.01], [0.17, -13.53, 47.85], [3.13, -11.83, 47.8], [-1.24, -2.25, 47.79], [1.59, -11.15, 47.84], [3.63, -10.74, 46.62], [-3.32, -2.64, 46.61], [-0.36, -3.22, 45.36], [0.68, -10.18, 45.37], [-2.8, -3.85, 44.17], [0.16, -11.25, 44.17], [1.71, -11.93, 44.16], [-1.38, -1.46, 44.18], [0.67, -10.17, 42.98], [-0.36, -3.21, 42.97], [-3.31, -2.65, 41.72], [3.64, -10.75, 41.73], [0.16, -13.53, 40.53], [3.12, -11.82, 40.53], [-1.25, -2.25, 40.52], [1.58, -11.14, 40.53], [3.63, -10.74, 39.34], [-3.32, -2.64, 39.33], [-0.36, -3.22, 38.08], [0.68, -10.18, 38.09], [-2.82, -3.84, 36.92], [0.13, -11.23, 36.9], [1.67, -11.92, 36.81], [-1.41, -1.45, 36.93], [0.64, -10.13, 35.72], [-0.43, -3.16, 35.67], [-3.32, -2.74, 34.28], [3.69, -10.9, 34.4], [0.12, -13.53, 33.38], [3.09, -11.84, 33.13], [-1.3, -2.33, 32.98], [1.56, -11.1, 33.25], [3.64, -10.7, 32.03], [-3.5, -2.54, 31.91], [-0.39, -7.79, 52.67], [-5.13, -4.52, 52.72], [-2.78, -8.4, 51.4], [0.18, -2.13, 51.56], [-4.2, -6.27, 51.49], [-1.37, -5.96, 51.59], [-5.23, -4.46, 50.35], [-0.38, -7.7, 50.29], [-3.29, -7.22, 48.99], [-2.25, -5.07, 49.01], [0.17, -4.42, 47.85], [-2.79, -6.13, 47.8], [-1.24, -6.8, 47.79], [-4.33, -5.45, 47.84], [-2.28, -5.05, 46.62], [-3.32, -7.19, 46.61], [-0.36, -7.77, 45.36], [-5.24, -4.49, 45.37], [-2.8, -8.4, 44.17], [0.16, -2.14, 44.17], [-4.21, -6.23, 44.16], [-1.38, -6.01, 44.18], [-5.24, -4.48, 42.98], [-0.36, -7.76, 42.97], [-3.31, -7.2, 41.72], [-2.28, -5.06, 41.73], [0.16, -4.42, 40.53], [-2.8, -6.12, 40.53], [-1.25, -6.8, 40.52], [-4.34, -5.45, 40.53], [-2.28, -5.05, 39.34], [-3.32, -7.19, 39.33], [-0.36, -7.77, 38.08], [-5.24, -4.49, 38.09], [-2.82, -8.39, 36.92], [0.13, -2.12, 36.9], [-4.25, -6.22, 36.81], [-1.41, -6.0, 36.93], [-5.28, -4.43, 35.72], [-0.43, -7.71, 35.67], [-3.29, -7.29, 34.28], [-2.24, -5.18, 34.39], [0.14, -4.43, 33.37], [-2.84, -6.14, 33.11], [-1.29, -6.84, 32.97], [-4.38, -5.42, 33.27], [-2.32, -4.98, 32.02], [-3.48, -7.11, 31.92], [-0.39, -12.34, 52.67], [0.78, -5.66, 52.72], [3.14, -9.54, 51.4], [0.18, -6.68, 51.56], [1.72, -7.41, 51.49], [-1.37, -10.52, 51.59], [0.69, -5.6, 50.35], [-0.38, -12.25, 50.29], [2.62, -8.36, 48.99], [-2.25, -9.63, 49.01], [0.17, -8.97, 47.85], [3.13, -7.27, 47.8], [-1.24, -11.36, 47.79], [1.59, -6.59, 47.84], [-2.28, -9.6, 46.62], [2.6, -8.33, 46.61], [-0.36, -12.33, 45.36], [0.68, -5.63, 45.37], [3.12, -9.54, 44.17], [0.16, -6.69, 44.17], [1.71, -7.37, 44.16], [-1.38, -10.57, 44.18], [0.67, -5.62, 42.98], [-0.36, -12.32, 42.97], [2.6, -8.34, 41.72], [-2.28, -9.61, 41.73], [0.16, -8.97, 40.53], [3.12, -7.26, 40.53], [-1.25, -11.36, 40.52], [1.58, -6.58, 40.53], [-2.28, -9.6, 39.34], [2.6, -8.33, 39.33], [-0.36, -12.33, 38.08], [0.68, -5.63, 38.09], [3.09, -9.53, 36.92], [0.13, -6.68, 36.9], [1.67, -7.37, 36.81], [-1.41, -10.56, 36.93], [0.64, -5.57, 35.72], [-0.43, -12.27, 35.67], [2.59, -8.47, 34.25], [3.64, -6.36, 34.4], [0.07, -8.99, 33.37], [3.06, -7.3, 33.1], [4.61, -8.02, 32.98], [1.52, -6.59, 33.24], [-2.32, -9.56, 32.04], [2.42, -8.26, 31.89]], "relaxed_positions_A": [[-0.09, -6.88, 7.76], [-1.95, -7.95, 9.69], [1.94, -7.99, 9.62], [1.99, -5.68, 11.13], [-0.02, -9.12, 11.21], [0.03, -6.81, 12.7], [3.91, -6.85, 12.68], [1.97, -7.97, 14.93], [-1.97, -7.97, 14.93], [0.0, -9.11, 17.19], [1.97, -5.69, 17.19], [3.95, -6.83, 18.66], [0.0, -6.83, 18.66], [1.97, -7.97, 20.14], [-1.97, -7.97, 20.14], [1.97, -5.69, 22.4], [0.0, -9.11, 22.4], [-0.02, -6.85, 24.65], [-1.95, -10.24, 24.69], [-1.99, -7.98, 26.16], [1.98, -7.97, 26.13], [1.94, -5.7, 27.59], [0.0, -9.07, 27.65], [0.09, -6.77, 29.46], [-2.07, -3.47, 7.76], [-3.92, -4.54, 9.69], [-0.04, -4.57, 9.62], [0.01, -2.27, 11.13], [-1.99, -5.7, 11.21], [-1.94, -3.39, 12.7], [1.94, -3.43, 12.68], [0.0, -4.56, 14.93], [-3.95, -4.56, 14.93], [-1.97, -5.69, 17.19], [0.0, -2.28, 17.19], [1.97, -3.42, 18.66], [-1.97, -3.42, 18.66], [0.0, -4.56, 20.14], [-3.95, -4.56, 20.14], [0.0, -2.28, 22.4], [-1.97, -5.69, 22.4], [-1.99, -3.42, 24.65], [-3.92, -6.82, 24.66], [-3.95, -4.56, 26.15], [0.01, -4.54, 26.1], [0.01, -2.28, 27.56], [-1.93, -5.68, 27.63], [-1.86, -3.37, 29.49], [1.88, -10.3, 7.76], [0.02, -11.37, 9.69], [3.91, -11.41, 9.62], [3.96, -9.1, 11.13], [1.96, -12.53, 11.21], [2.0, -10.23, 12.7], [5.89, -10.26, 12.68], [3.95, -11.39, 14.93], [0.0, -11.39, 14.93], [1.97, -12.53, 17.19], [3.95, -9.11, 17.19], [5.92, -10.25, 18.66], [1.97, -10.25, 18.66], [3.95, -11.39, 20.14], [0.0, -11.39, 20.14], [3.95, -9.11, 22.4], [1.97, -12.53, 22.4], [1.94, -10.27, 24.67], [0.02, -13.64, 24.68], [-0.02, -11.4, 26.19], [3.96, -11.38, 26.12], [3.92, -9.13, 27.62], [-3.91, -2.27, 27.65], [2.03, -10.2, 29.51], [-0.39, -3.24, 52.59], [0.78, -10.23, 52.64], [-2.78, -3.85, 51.32], [0.18, -11.25, 51.48], [1.72, -11.98, 51.41], [-1.37, -1.42, 51.51], [0.69, -10.16, 50.27], [-0.38, -3.15, 50.22], [-3.29, -2.68, 48.91], [3.67, -10.78, 48.93], [0.17, -13.54, 47.77], [3.13, -11.84, 47.72], [-1.24, -2.26, 47.71], [1.59, -11.16, 47.76], [3.63, -10.75, 46.54], [-3.31, -2.65, 46.53], [-0.35, -3.23, 45.28], [0.68, -10.2, 45.29], [-2.8, -3.86, 44.09], [0.16, -11.26, 44.09], [1.71, -11.94, 44.09], [-1.38, -1.47, 44.1], [0.68, -10.18, 42.9], [-0.36, -3.22, 42.89], [-3.31, -2.66, 41.64], [3.64, -10.77, 41.65], [0.16, -13.54, 40.45], [3.12, -11.83, 40.45], [-1.25, -2.26, 40.44], [1.58, -11.15, 40.46], [3.63, -10.75, 39.26], [-3.31, -2.65, 39.25], [-0.35, -3.23, 38.0], [0.68, -10.2, 38.01], [-2.82, -3.85, 36.79], [0.13, -11.24, 36.82], [1.67, -11.93, 36.75], [-1.41, -1.47, 36.88], [0.62, -10.13, 35.65], [-0.43, -3.17, 35.6], [-3.32, -2.75, 34.28], [3.69, -10.9, 34.42], [0.12, -13.54, 33.24], [3.08, -11.84, 33.13], [-1.31, -2.33, 33.0], [1.56, -11.11, 33.31], [3.62, -10.68, 32.07], [-3.49, -2.55, 31.93], [-0.39, -7.8, 52.59], [-5.13, -4.53, 52.64], [-2.78, -8.41, 51.32], [0.18, -2.14, 51.48], [-4.2, -6.28, 51.41], [-1.37, -5.97, 51.51], [-5.23, -4.47, 50.27], [-0.38, -7.71, 50.22], [-3.29, -7.24, 48.91], [-2.25, -5.09, 48.93], [0.17, -4.43, 47.77], [-2.78, -6.14, 47.72], [-1.24, -6.82, 47.71], [-4.33, -5.47, 47.76], [-2.28, -5.06, 46.54], [-3.31, -7.21, 46.53], [-0.35, -7.79, 45.28], [-5.23, -4.5, 45.29], [-2.8, -8.41, 44.09], [0.16, -2.15, 44.09], [-4.21, -6.25, 44.09], [-1.38, -6.03, 44.1], [-5.24, -4.49, 42.9], [-0.36, -7.77, 42.89], [-3.31, -7.22, 41.64], [-2.28, -5.07, 41.65], [0.16, -4.43, 40.45], [-2.8, -6.14, 40.45], [-1.25, -6.82, 40.44], [-4.34, -5.46, 40.46], [-2.28, -5.06, 39.26], [-3.31, -7.21, 39.25], [-0.35, -7.79, 38.0], [-5.23, -4.5, 38.01], [-2.82, -8.41, 36.78], [0.13, -2.13, 36.82], [-4.25, -6.23, 36.75], [-1.41, -6.02, 36.88], [-5.3, -4.43, 35.65], [-0.42, -7.73, 35.6], [-3.33, -7.32, 34.28], [-2.27, -5.19, 34.4], [0.11, -4.46, 33.22], [-2.86, -6.16, 33.12], [-1.32, -6.87, 33.01], [-4.4, -5.45, 33.29], [-2.36, -4.98, 32.07], [-3.5, -7.13, 31.93], [-0.39, -12.35, 52.59], [0.78, -5.67, 52.64], [3.14, -9.55, 51.32], [0.18, -6.7, 51.48], [1.72, -7.42, 51.41], [-1.37, -10.53, 51.51], [0.69, -5.61, 50.27], [-0.38, -12.27, 50.22], [2.62, -8.38, 48.91], [-2.25, -9.64, 48.93], [0.17, -8.99, 47.77], [3.13, -7.28, 47.72], [-1.24, -11.37, 47.71], [1.59, -6.61, 47.76], [-2.28, -9.61, 46.54], [2.6, -8.34, 46.53], [-0.35, -12.34, 45.28], [0.68, -5.64, 45.29], [3.12, -9.55, 44.09], [0.16, -6.71, 44.09], [1.71, -7.39, 44.09], [-1.38, -10.58, 44.1], [0.68, -5.63, 42.9], [-0.36, -12.33, 42.89], [2.6, -8.36, 41.64], [-2.28, -9.63, 41.65], [0.16, -8.98, 40.45], [3.12, -7.28, 40.45], [-1.25, -11.37, 40.44], [1.58, -6.6, 40.46], [-2.28, -9.61, 39.26], [2.6, -8.34, 39.25], [-0.35, -12.34, 38.0], [0.68, -5.64, 38.01], [3.09, -9.54, 36.79], [0.13, -6.69, 36.82], [1.67, -7.37, 36.74], [-1.41, -10.58, 36.88], [0.62, -5.58, 35.65], [-0.42, -12.28, 35.6], [2.63, -8.45, 34.25], [3.69, -6.34, 34.4], [0.12, -8.98, 33.21], [3.1, -7.28, 33.1], [4.64, -7.99, 32.97], [1.55, -6.58, 33.28], [-2.31, -9.51, 32.05], [2.46, -8.24, 31.9]], "largest_force_eV_per_A": 0.18}, "notes_on_the_results": {"warnings": ["TlErS₂'s bare levels, and so the dipole, are those of its partly filled plane, and may be far from a real surface's. So may the line-up, where the crystals hardly bond.", "In the slab of BaSiF₆, the elements' potentials have shifted from the bulk's by amounts that differ by 0.36 eV, and their mean places its edges."]}, "run_times": ["structure search with the learned potential PET-MAD and D3 (216 atoms): 803 s on 16 vCPUs (AMD EPYC).", "r²SCAN+rVV10 potentials and edges of a bulk crystal in our DFT code, 2 runs (4 to 8 atoms): 5 to 7 s each on 16 vCPUs (AMD EPYC, Intel Xeon).", "HSE06 band edges of a bulk crystal in our DFT code (4 atoms): 23 s on 16 vCPUs (AMD EPYC).", "HSE06 band edges of a bulk crystal in our DFT code (8 atoms): 8 s on 16 vCPUs (AMD EPYC).", "r²SCAN+rVV10 relaxation of a slab in our DFT code, 3 runs (72 to 216 atoms): 171 to 1,752 s each on 16 vCPUs (Intel Xeon).", "r²SCAN+rVV10 single point of a slab in our DFT code, 3 runs (72 to 216 atoms): 45 to 327 s each on 16 vCPUs (AMD EPYC)."]}